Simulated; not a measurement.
{"film": "amorphous In–Ga–Zn oxide (In:Ga:Zn = 1:3:2)", "defect": "one added Cl", "series": "Added Cl atoms in amorphous In–Ga–Zn oxide (In:Ga:Zn = 1:3:2), from site to site", "method": "Plane-wave PAW DFT in our DFT code, at the one k-point (¼, ¼, ¼) and at the film's own fixed lattice. r²SCAN found the structures, with the middle of a smooth cutoff at 330 eV in the searches and then at 540 eV. HSE06, DD-PBE0 and HISS are single points at those structures, at 510 eV. DD-PBE0 has 1/ε∞ = 0.294 of exact exchange, by the film's calculated ε∞, and HISS is a double range-separated hybrid. An even number of electrons was relaxed without spin, and then tested for a lower magnetic state in r²SCAN, but not in the hybrids. \"HSE06, relaxed\" is no single point, but has each structure converged again in HSE06. At each charge DFT relaxed starting structures about the site. Where a first round of those gave a form of the wanted sort, with an even number of electrons, a learned potential proposed more. The lowest form of that sort was taken, which needn't be the lowest in the cell. Where hops were searched, it then settled, step by step, into any lower minimum that it reaches with its charge kept, either over less than 0.2 eV or, if that minimum is no hop away, by a way no higher than its lowest hop. The film wasn't annealed about it. Only the ion Cl⁻ was searched, between the film's atoms or in the place of an O that it pushes out. The first starts lay within about 3.5 Å of the chosen O, and were followed wherever they relaxed to. A hop moves the defect by over 1.5 Å, or changes which anions are bonded to each other. It keeps its charge all the way, and in r²SCAN has a barrier back of at least 0.15 eV. Ways on which the charge leaves for a band weren't aimed at, and don't count. A move of under 2.5 Å counts only if the ion both loses a metal and gains one. Changing places with an O was hardly searched. A hop may only cross the void that it's in, and leaving that can take several times as much, so the lowest doesn't show how mobile it is. A hop's barrier is r²SCAN's highest saddle over the start, with no zero-point energy or correction for images. Where it has several, those within 0.1 eV of that one were tested too, and some lower ones, as where its prefactor is large. Its rate adds the waiting time over any of them that lengthens the wait by a quarter or more in some method. An untested one may still be the slowest. A rate is along that one way, and counts no time in any minimum but the start. A hop's end may fall further. A single hop may be undone, so these aren't the activation energies of diffusion. Climbing-image nudged elastic bands (NEBs) ran towards the likeliest neighbouring minima. A saddle was sought at each hump, and any that converged was relaxed down both sides, until saddles, or NEBs with no hump, joined the two ends, or a few rounds had run. The lowest hops found are given, with each sort of end in turn. Rates are from harmonic transition-state theory with quantum modes and no thermal expansion, times Skodje and Truhlar's tunnelling factor for a parabolic barrier. A prefactor is one saddle's rate divided by exp(−barrier/kT), so it includes the zero-point energy, which the barrier leaves out. Every method's rate has r²SCAN's prefactor, in which any other mode within 15 cm⁻¹ of zero counts as 15. The modes are the whole cell's, at the lower cutoff. Structures and charges are r²SCAN's. A way that was still unjoined after a few rounds of NEBs was dropped, unless those put it under every joined hop, in which case more were run. In, Ga and Zn count as bonded to O, F or N within 2.65, 2.35 and 2.5 Å, and to Cl within 0.35 more. Two anions are bonded within 2.1 Å, or 2.3 with Cl. A metal's count of O leaves out an added O₂. Its bond to O is broken or made if it passes that length by 0.15 Å on both sides.", "film's_making": "The film is modelled by 8 cubic, periodic and stoichiometric cells of 168 atoms, with no surface and no hydrogen of their own. A learned potential cooled each from a melt, at 10 K/ps from 1,900 to 700 K, at no pressure. r²SCAN relaxed the cells to zero pressure, though a cube keeps a shear stress of about 1 GPa, and aged them: it put a vacancy (neutral, and +2) or a proton at each O, or a hydride beside each metal atom, relaxed, undid that and relaxed again, and kept any form that was over 0.04 eV lower with no O–O or metal–metal bond. A wider search can still find lower ones. A sputtered or ALD film isn't made so, and its structure may differ.", "known_errors": "At 14 sites of seven such defects in two compositions, r²SCAN's search was repeated with about twice the starts and paths. Two, of F and Cl in an O's place, found lower starts and hadn't ended. Of the others' 14 lowest barriers, eight stayed within 0.05 eV, and six fell, by 3 to 23%, so a lower hop is often missed. Converged again in cells four times as large, in r²SCAN at the lower cutoff, 13 barriers moved by 0.06 eV (root mean square; 4% of their mean), and one of them by about 20%. Another, which moves 26 atoms, didn't converge there. At the same structures, 94 r²SCAN barriers, none of them O₂'s, differed in VASP by 0.05 eV (root mean square; 4% of their mean), and the oxide ion's by 9%. Against the RPA at the same structures, 131 barriers of F, Cl, N₂ and the oxide ion differed by 8% in r²SCAN, 4% in HSE06, 5% in DD-PBE0 and 14% in HISS (root mean squares, over their mean of 1.3 eV). These defects' prefactors weren't tested, and nor was the harmonic approximation.", "lab_check": "We know of no measured barrier or rate that is surely this defect's, so these values are unchecked.", "cell": {"atoms": "In12 Ga36 Zn24 O96", "side_Å": 12.81, "film's_density_g/cm³": 5.48}, "site": "cell 2, site 85, an O that was chosen at random, apart from its cell's others", "charges": [{"charge": "−1", "start": {"it_is": "a chloride ion", "its_anions": [{"atom": "Cl", "its_metals_(and_how_many_O_each_has)": "Zn at 2.37 Å (3 O), Ga at 2.60 Å (5 O), In at 2.89 Å (5 O)", "Bader_charge_e": -0.69}]}, "search": "21 relaxations at neighbouring places, 32 NEBs and 8 saddles, some of which may be the same", "hops": [{"hop": "Cl moves to another place", "its_move_Å": 2.32, "its_metals": {"kept": "Zn", "lost": "InGa", "gained": "Zn"}, "saddles_on_the_way": 2, "film's_change": {"furthest_move": "Cl by 2.32 Å", "move_over_0.5_Å": "1 Cl, 5 O, 2 Zn and 2 In", "bonds_broken": "4 In–O, 1 Ga–O and 3 Zn–O", "bonds_made": "4 In–O, 1 Ga–O and 4 Zn–O"}, "saddle": {"its_unstable_mode_moves_most": "O", "its_anions": [{"atom": "Cl", "its_metals_(and_how_many_O_each_has)": "Zn at 2.32 Å (3 O), Zn at 2.39 Å (4 O)", "Bader_charge_e": -0.66}], "moving_O's_metals": "Ga at 1.79 Å (4 O), Zn at 1.89 Å (4 O)", "atoms_within_3.5_Å_of_the_moving_O_xyz": "O 0.00 0.00 0.00; Ga 1.77 -0.15 0.16; Zn -1.23 -1.33 -0.54; Zn 0.17 0.86 -2.36; O 0.33 2.49 -1.25; O 2.27 1.52 0.81; Ga -1.14 2.67 -0.10; Zn -0.63 0.89 2.72; Cl -0.07 -1.42 -2.64; O -1.12 -2.48 1.41; O 2.41 -1.61 1.14; O -0.74 2.54 1.68; O 2.85 -0.35 -1.36; O -3.05 -0.96 0.05; In 0.73 -2.08 2.41; O 0.84 -0.15 3.19; O -2.65 1.91 -0.78; Ga 1.93 2.85 -0.45", "imaginary_wavenumber_cm⁻¹": 105}, "end": {"it_is": "a chloride ion", "its_anions": [{"atom": "Cl", "its_metals_(and_how_many_O_each_has)": "Zn at 2.27 Å (4 O), Zn at 2.29 Å (3 O)", "Bader_charge_e": -0.64}]}, "end_over_the_start_eV": {"r²SCAN": 1.52, "HSE06": 1.52, "DD-PBE0": 1.52, "HISS": 1.55, "HSE06, relaxed": 1.51}, "barrier_eV": {"r²SCAN": 1.88, "HSE06": 1.89, "DD-PBE0": 1.91, "HISS": 2.0, "HSE06, relaxed": 1.88}, "barrier's_range_across_methods": {"eV": 0.12, "percent_of_their_mean": 6}, "zero-point_change_eV": -0.01, "rates": {"100 °C": {"prefactor_THz": 35.0, "log10_of_the_rate_per_second": {"r²SCAN": -11.8, "HSE06": -12.0, "DD-PBE0": -12.3, "HISS": -13.5, "HSE06, relaxed": -11.8}, "range_in_decades": 1.7}, "250 °C": {"prefactor_THz": 37.0, "log10_of_the_rate_per_second": {"r²SCAN": -4.5, "HSE06": -4.6, "DD-PBE0": -4.9, "HISS": -5.7, "HSE06, relaxed": -4.5}, "range_in_decades": 1.2}, "400 °C": {"prefactor_THz": 38.0, "log10_of_the_rate_per_second": {"r²SCAN": -0.5, "HSE06": -0.6, "DD-PBE0": -0.7, "HISS": -1.4, "HSE06, relaxed": -0.5}, "range_in_decades": 0.9}}}, {"hop": "Cl moves to another place", "its_move_Å": 4.26, "its_metals": {"kept": "none", "lost": "InGaZn", "gained": "Ga"}, "saddles_on_the_way": 1, "film's_change": {"furthest_move": "Cl by 4.26 Å", "move_over_0.5_Å": "1 Cl", "bonds_made": "1 In–O and 1 Zn–O"}, "saddle": {"its_unstable_mode_moves_most": "Cl", "its_anions": [{"atom": "Cl", "its_metals_(and_how_many_O_each_has)": "Ga at 2.37 Å (4 O), In at 2.41 Å (4 O)", "Bader_charge_e": -0.6}], "atoms_within_3.5_Å_of_the_moving_Cl_xyz": "Cl 0.00 0.00 0.00; Ga 1.88 1.33 -0.56; In 0.41 -1.27 2.01; O -1.95 1.37 -1.18; O 2.68 -0.10 0.69; O -1.34 -2.28 1.14; O -2.57 0.32 1.53; O 0.84 2.58 -1.41; O 2.49 0.21 -1.98; Ga -2.52 1.99 0.54; Zn -0.67 2.04 -2.48; Ga -2.93 -1.38 0.81", "imaginary_wavenumber_cm⁻¹": 66}, "end": {"it_is": "a chloride ion", "its_anions": [{"atom": "Cl", "its_metals_(and_how_many_O_each_has)": "Ga at 2.51 Å (4 O)", "Bader_charge_e": -0.72}]}, "end_over_the_start_eV": {"r²SCAN": 2.14, "HSE06": 2.15, "DD-PBE0": 2.17, "HISS": 2.24, "HSE06, relaxed": 2.13}, "barrier_eV": {"r²SCAN": 2.46, "HSE06": 2.46, "DD-PBE0": 2.46, "HISS": 2.53, "HSE06, relaxed": 2.45}, "barrier's_range_across_methods": {"eV": 0.08, "percent_of_their_mean": 3}, "zero-point_change_eV": 0.02, "rates": {"100 °C": {"prefactor_THz": 1.5, "log10_of_the_rate_per_second": {"r²SCAN": -21.1, "HSE06": -21.0, "DD-PBE0": -21.1, "HISS": -22.0, "HSE06, relaxed": -21.0}, "range_in_decades": 1.0}, "250 °C": {"prefactor_THz": 1.7, "log10_of_the_rate_per_second": {"r²SCAN": -11.5, "HSE06": -11.4, "DD-PBE0": -11.5, "HISS": -12.1, "HSE06, relaxed": -11.4}, "range_in_decades": 0.7}, "400 °C": {"prefactor_THz": 1.8, "log10_of_the_rate_per_second": {"r²SCAN": -6.2, "HSE06": -6.1, "DD-PBE0": -6.2, "HISS": -6.7, "HSE06, relaxed": -6.1}, "range_in_decades": 0.6}}}], "barriers_of_the_other_hops_that_were_found,_in_r²SCAN_at_the_lower_cutoff_eV": [2.57]}], "note_on_the_runs": "A run of rough relaxations has up to four, with the time of all and the steps of the longest.", "run_times": ["rough r²SCAN relaxations of a search, in our DFT code, 6 runs (169 atoms): 172 to 1,257 s each on 4 vCPUs (AMD EPYC, Intel Xeon).", "rough r²SCAN bands, with their saddles and descents, in our DFT code, 32 runs (169 atoms): 280 to 5,358 s each on 4 vCPUs (AMD EPYC, Intel Xeon).", "r²SCAN saddle search and single point, in our DFT code, 2 runs (169 atoms): 233 to 237 s each on 8 vCPUs (AMD EPYC).", "single points in HSE06, DD-PBE0, HISS, with the search for lower states, in our DFT code, 4 runs (169 atoms): 42 to 89 s each on one H100.", "HSE06 saddle search and single point, in our DFT code, 2 runs (169 atoms): 30 s each on one H100.", "r²SCAN relaxation and single point, in our DFT code, 2 runs (169 atoms): 190 to 217 s each on 8 vCPUs (AMD EPYC).", "HSE06 relaxation and single point, in our DFT code, 2 runs (169 atoms): 24 to 27 s each on one H100.", "the whole cell's rough r²SCAN force constants, by finite differences, in our DFT code, 3 runs (169 atoms): 181 to 215 s each on one H100."]}